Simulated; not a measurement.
{"reaction": "TaI5 + TiCl4 → TaClI4 + TiCl3I", "what": "Exchange of ligands in the gas: I on Ta changes places with Cl on the Ti of TiCl4.", "about": "One reaction of two uncharged molecules in the gas. The first is a precursor for atomic layer or chemical vapour deposition, a fragment of one or the product of its earlier exchanges, and the other a co-reactant, etchant, by-product or radical that it may meet. Such reactions run where doses overlap, and are only analogues of those on a surface. The reaction was listed by rule, so the same pair may react faster in another way, and its molecules may never have been made. Each is taken as a monomer, though some, such as BH3 and many of Al's, dimerise. Formulas show which atoms are joined, and no multiple bonds.", "method": {"program": "PySCF 2.15.1, in Gaussian basis sets with density fitting. Elements beyond Kr have scalar-relativistic core potentials, and lighter ones no relativity.", "search": "The learned potential OrbMol-v2 searched each molecule's shapes, conformers and spins. It sought the path from random guesses with the bonds half made, and by drawing the free molecules together, and followed each saddle down on both sides. Isomers of one complex are taken to interconvert freely.", "structures": "The lowest few forms of each molecule and the lowest path's saddles were relaxed in ωB97X-D3(BJ), in def2-TZVP with def2-SVP on C and H. So were that path's intermediates, and the reactants' complex and the deepest one where the potential binds them by over 34 kJ/mol, in one whole spin. That functional also gave the harmonic vibrations (by finite differences), the dipoles, the Mayer bond orders and the Hirshfeld charges, whose free atoms are spherical, spin-restricted Hartree–Fock ones.", "energies": "Single points on those structures in def2-TZVPD, with no counterpoise correction. ωB97M-V is the main method, and each molecule has the spin that is lowest in it. Open shells are unrestricted, and so is a singlet saddle, pair's complex or molecule with a partly filled d shell, where ωB97X-D3(BJ) finds that lower. Those states were tested for stability only in that functional, from which the others start. The d⁰ molecules of Cr, Ru and Os were tested too, unless a doubt says otherwise, but are taken as open shells only where all four functionals prefer that by 8 kJ/mol or more, since exact exchange favours it. Other singlet molecules are restricted and untested. r²SCAN has no exact exchange, and usually puts barriers too low. Spin–orbit coupling is left out, but for the levels of free O, OH and halogen atoms, which are from separate first-order PBE0 runs in our DFT code.", "CCSD(T)": "On restricted Hartree–Fock orbitals with a frozen core, in def2-TZVPP, plus MP2's change on going to def2-QZVPP. It isn't extrapolated to a complete basis. Transition metals' outer s and p shells, and the d shells of Ga to Br and In to I, are correlated in these valence bases with no counterpoise correction, which overbinds their saddles and complexes (by up to 26 kJ/mol, or 39%, in a few tests in MP2).", "thermal_terms": "Ideal gases at 1 bar, of rigid rotors with unscaled harmonic vibrations, each in one conformer. The entropy of modes under about 100 cm⁻¹ is damped by Grimme's formula. All the methods share these terms.", "rates": "Transition-state theory from the free reactants over each saddle, with Eckart's tunnelling. That is in series with their meeting, as hard spheres 5 Å across, and with the products' parting, by detailed balance with such a meeting (or for a single product, with its falling apart at kT/h). They're forward rates, in the limit of high pressure, with any complex in a steady state. An error of 10 kJ/mol changes one eightfold at 300 °C. The shared entropies' error can be tenfold too, and isn't in the spread."}, "known_errors": ["Against measurements on small molecules, ωB97M-V missed three of our five marks. Its reaction enthalpies are off by 7 kJ/mol on average (8%) in 27 cases with no transition metal, which passed, and by 20 (24%) in 14 with one, which missed. Its 16 rates of abstraction are off threefold on average, which passed. Its 12 other rates are off twentyfold, and their changes between like cases by 106%, which missed. The worst are its only two of transition metals: Ti(NMe2)4 with NH3 is ten million times too slow, for no known reason, and Fe(CO)4 with H2, which changes spin, 20,000 times too fast. Its 20 activation energies are off by 7 kJ/mol (42%), which missed. In that order CCSD(T), which lacks that Ti case, is off by 6%, 16%, elevenfold, eightfold and 21%. Four more cases have no calculated rate. Nearly all the rates are of silanes and germanes, and none is of Mo, W, Ru, Rh or Ir, nor of an exchange between centres, a silylation, an addition to an oxo or a transfer of O.", "In 47 random cases with a rate, most of them small, a separate search from other random starts gave one over ten times higher in 1 (2%), by 300,000 times, and over ten times lower in 2.", "DFT refines only the potential's lowest saddle for a stage, unless that fails. "], "molecules": {"TaI5": {"spin": "singlet", "reacting_bonds": ["Ta–I 2.61 Å, order 1.26"], "charges_e": ["Ta +0.34"], "dipole_D": 0.01, "symmetry_number": 6}, "TiCl4": {"spin": "singlet", "reacting_bonds": ["Ti–Cl 2.16 Å, order 1.20"], "dipole_D": 0.0, "symmetry_number": 12}, "TaClI4": {"spin": "singlet", "reacting_bonds": ["Ta–Cl 2.31 Å, order 1.17"], "charges_e": ["Ta +0.38"], "dipole_D": 0.32, "symmetry_number": 3}, "TiCl3I": {"spin": "singlet", "reacting_bonds": ["Ti–I 2.50 Å, order 1.30"], "dipole_D": 0.55, "symmetry_number": 3}}, "reaction_enthalpy_at_298_K_kJ_mol": {"ωB97M-V": -6.3, "PW6B95-D3(BJ)": -3.2, "PBE0-D3(BJ)": -4.2, "r²SCAN-D4": -9.6, "CCSD(T)": -4.8, "range": "6.4 kJ/mol, of values near zero", "signs": "agree"}, "of_which_zero_point_kJ_mol": 0.1, "reaction_entropy_at_298_K_J_mol_K": 19.8, "ωB97M-V_reaction_free_energy_at_1_bar_kJ_mol": {"100 °C": -13.7, "200 °C": -15.9, "300 °C": -18.0, "400 °C": -20.2}, "paths": [{"whole_spin": "singlet", "tries": 192, "path": "The lowest found. A lower one may exist.", "stages": [{"saddle_between": "the reactants' complex and an intermediate with both the old and the new bonds, by descents in DFT", "imaginary_mode_cm-1": "18i", "enthalpy_over_the_free_reactants_at_298_K_kJ_mol": {"ωB97M-V": -17.9, "PW6B95-D3(BJ)": -24.3, "PBE0-D3(BJ)": -20.9, "r²SCAN-D4": -9.7, "range": "14.6 kJ/mol, 80% of their mean size", "signs": "agree"}, "of_which_zero_point_kJ_mol": 1.1, "entropy_at_298_K_J_mol_K": -164.9, "charge_on_the_first_reactants_atoms_e": 0.01, "structure_Å": "Ta 0.00 0.00 0.00; I -2.55 -0.57 -0.29; I 1.79 0.93 -1.68; I -0.73 2.50 0.47; I 0.55 -2.43 -0.89; I 0.92 -0.42 2.37; Ti -2.17 1.55 -4.22; Cl -2.48 1.90 -6.33; Cl -0.94 3.13 -3.41; Cl -1.17 -0.34 -3.95; Cl -4.07 1.53 -3.22"}, {"saddle_between": "an intermediate with both the old and the new bonds and the products' complex, by descents in DFT", "imaginary_mode_cm-1": "28i", "enthalpy_over_the_free_reactants_at_298_K_kJ_mol": {"ωB97M-V": -16.0, "PW6B95-D3(BJ)": -31.6, "PBE0-D3(BJ)": -21.1, "r²SCAN-D4": 1.3, "range": "32.9 kJ/mol, 188% of their mean size", "signs": "too near zero to tell"}, "of_which_zero_point_kJ_mol": 2.2, "entropy_at_298_K_J_mol_K": -184.5, "other_bonds_between_the_two": ["I–Ti 2.79 Å, order 0.66"], "charge_on_the_first_reactants_atoms_e": 0.19, "structure_Å": "Ta 0.00 0.00 0.00; I 0.72 -0.71 -2.67; I -0.25 1.04 2.36; I 2.24 1.62 -0.53; I 1.74 -1.85 0.76; I -1.96 -1.71 -0.18; Ti 1.67 1.77 -3.26; Cl 0.81 1.41 -5.24; Cl 3.77 1.77 -3.72; Cl -1.20 1.68 -1.06; Cl 0.99 3.80 -2.96"}], "lowest_complexes_found": [{"what": "an intermediate with both the old and the new bonds", "enthalpy_over_the_free_reactants_at_298_K_kJ_mol": {"ωB97M-V": -29.2, "PW6B95-D3(BJ)": -52.5, "PBE0-D3(BJ)": -34.0, "r²SCAN-D4": -8.8, "range": "43.7 kJ/mol, 140% of their mean size", "signs": "agree"}, "entropy_at_298_K_J_mol_K": -179.0, "other_bonds_between_the_two": ["I–Ti 2.83 Å, order 0.58"], "charge_on_the_first_reactants_atoms_e": 0.23}]}], "rates": {"°C": [100, 200, 300, 400], "log10_rate_constant_cm3_per_molecule_and_s": {"ωB97M-V": [-13.9, -14.3, -14.5, -14.7], "PW6B95-D3(BJ)": [-12.1, -12.9, -13.3, -13.7], "PBE0-D3(BJ)": [-13.2, -13.8, -14.1, -14.3], "r²SCAN-D4": [-16.3, -16.2, -16.1, -16.0], "range": [4.2, 3.3, 2.8, 2.3]}, "ωB97M-V_log10_chance_per_collision": [-4.2, -4.6, -4.9, -5.1], "ωB97M-V_limited_at_300_°C_by": "a saddle", "ωB97M-V_tunnelling_factor_at_the_highest_saddle": [1.0, 1.0, 1.0, 1.0]}, "doubts": ["Some of these results are doubtful; see the notes after them."], "notes_on_the_results": {"doubts": ["Its highest saddle lies below the free reactants in electronic energy, where transition-state theory overstates the rate. No barrier was sought on the way into the complex before it."]}, "run_times": ["search over shapes, conformers and spins, with the learned potential OrbMol-v2, 4 runs (5 to 6 atoms): 18 to 23 s each on 4 vCPUs (AMD EPYC, Intel Xeon).", "ωB97X-D3(BJ) relaxations and vibrations, and single points in four functionals, in PySCF, 4 runs (5 to 6 atoms): 186 to 1,245 s each on 8 vCPUs (AMD EPYC).", "search for a reaction's path, with the learned potential OrbMol-v2, 2 runs (11 atoms): 172 to 359 s each on 16 vCPUs (AMD EPYC).", "ωB97X-D3(BJ) saddle search and vibrations, and single points in four functionals, in PySCF, 2 runs (11 atoms): 10,823 to 19,119 s each on 32 vCPUs (AMD EPYC).", "ωB97X-D3(BJ) relaxation of a complex, its vibrations, and single points in four functionals, in PySCF (11 atoms): 3,966 s on 32 vCPUs (AMD EPYC).", "CCSD(T) in a triple-zeta basis, and MP2 in that and a quadruple-zeta one, in PySCF (6 atoms): 3,998 s on 32 vCPUs (AMD EPYC).", "CCSD(T) in a triple-zeta basis, and MP2 in that and a quadruple-zeta one, in PySCF, 2 runs (5 atoms): 423 to 821 s each on 8 vCPUs (AMD EPYC).", "CCSD(T) in a triple-zeta basis, and MP2 in that and a quadruple-zeta one, in PySCF (6 atoms): 3,257 s on 16 vCPUs (AMD EPYC)."]}